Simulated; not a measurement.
{"series": "Ideal strengths of wurtzite GaN", "what_changes": "the load", "about": "These values are gathered from the members' own records, and the series may have further members that aren't given here. A pair of members is compared in the methods that have both. The methods disagree on it if two put it in opposite orders, each by more than any stated margin, and it's otherwise too close to tell if one is within that margin. Signs are counted likewise. A percentage is null where the mean size is within the margin. Agreement between methods doesn't show that they're right.", "quantities": [{"quantity": "the peak stress, in GPa", "methods_and_checks": [{"for": ["tension along [0 0 0 1]", "tension along [1 0 -1 0]", "tension along [1 0 -1 1]", "tension along [2 -1 -1 0]", "tension along [2 -1 -1 3]"], "about": "The ideal strength is the first peak of the true stress against the engineering strain, along a path that keeps the cell's periodicity and the symmetry that the load leaves. It is an upper bound for a crystal with no defects, and real ones usually fail far below it. Each functional followed its own path in VASP 6.6.1 (a patched build), but any value of HSE06's is an estimate from a single point. On the cases calculated so far, the main method missed its check against published measurements, most of them taken from abstracts or at second hand: the limit in tension should be at least the strength of the best whiskers, nanowires and sheets, and was 2.4 times that at the median of 31 axes. But it was over 10% below in 5, mostly fcc metals along [1 1 0], whose measurements are themselves doubtful. Over all, the order was right in 84% of the pairs whose measurements differ by over 30%."}, {"for": ["compression along [0 0 0 1]", "compression along [1 0 -1 0]", "compression along [2 -1 -1 0]", "uniaxial strain normal to (0 0 0 1)", "uniaxial strain normal to (1 0 -1 0)", "uniaxial strain normal to (1 1 -2 0)", "biaxial tension in (0 0 0 1)", "biaxial tension in (1 0 -1 0)", "biaxial tension in (1 1 -2 0)", "hydrostatic tension"], "about": "The ideal strength is the first peak of the true stress against the engineering strain, along a path that keeps the cell's periodicity and the symmetry that the load leaves. It is an upper bound for a crystal with no defects, and real ones usually fail far below it. Each functional followed its own path in VASP 6.6.1 (a patched build), but any value of HSE06's is an estimate from a single point. Values of this sort haven't been checked against measurements."}, {"for": ["shear on (0 0 0 1) along [1 -1 0 0]", "shear on (0 0 0 1) along [2 -1 -1 0]", "shear on (1 0 -1 0) along [-1 2 -1 0]", "shear on (1 0 -1 0) along [0 0 0 1]", "shear on (1 0 -1 1) along [-1 2 -1 0]", "shear on (1 1 -2 0) along [0 0 0 1]", "shear on (1 1 -2 2) along [-1 -1 2 3]", "shear on (1 1 -2 2) along [1 1 -2 -3]"], "about": "The ideal strength is the first peak of the true stress against the engineering strain, along a path that keeps the cell's periodicity and the symmetry that the load leaves. It is an upper bound for a crystal with no defects, and real ones usually fail far below it. Each functional followed its own path in VASP 6.6.1 (a patched build), but any value of HSE06's is an estimate from a single point. On the cases calculated so far, the main method missed its check against published measurements, most of them taken from abstracts or at second hand: a crystal's lowest limit in shear differed from the stress at an indenter's first pop-in by 38% (1.9 GPa) at the median of 22 crystals, and was the higher in 12, and the order was right in 83% of the pairs whose measurements differ by over 30%."}], "members": [{"member": "tension along [0 0 0 1]", "r2SCAN": 34.6, "PBEsol": 33.6, "RPBE": 26.1, "HSE06": 34.8}, {"member": "tension along [1 0 -1 0]", "r2SCAN": 39.6, "PBEsol": 38.4, "RPBE": 30.7, "HSE06": 40.2}, {"member": "tension along [1 0 -1 1]", "r2SCAN": 36.7, "PBEsol": 35.3, "RPBE": 29.2, "HSE06": 37.9}, {"member": "tension along [2 -1 -1 0]", "r2SCAN": 39.1, "PBEsol": 36.6, "RPBE": 32.6, "HSE06": 40.4}, {"member": "tension along [2 -1 -1 3]", "r2SCAN": 37.6, "PBEsol": 35.9, "RPBE": 29.5, "HSE06": 38.7}, {"member": "compression along [0 0 0 1]", "r2SCAN": 33.2, "PBEsol": 30.9, "RPBE": 30.3, "HSE06": 32.8}, {"member": "compression along [1 0 -1 0]", "r2SCAN": 37.5, "PBEsol": 34.6, "RPBE": 34.3, "HSE06": 37.7}, {"member": "compression along [2 -1 -1 0]", "note": "In r²SCAN the path becomes unstable at about 15.4% strain and 65.8 GPa, which is 41% of its highest stress, by a long elastic wave that runs along about (0, 0, 1) in x, y and z and moves the atoms along (1, 0, 0). Beyond that the crystal would leave this path. It may fail there, or turn into a less symmetric form that carries more, which wasn't followed.", "r2SCAN": 161.5, "PBEsol": 139.3, "RPBE": 128.5, "HSE06": 178.3}, {"member": "shear on (0 0 0 1) along [1 -1 0 0]", "r2SCAN": 21.4, "PBEsol": 19.7, "RPBE": 18.8, "HSE06": 21.9}, {"member": "shear on (0 0 0 1) along [2 -1 -1 0]", "r2SCAN": 19.6, "PBEsol": 17.9, "RPBE": 17.4, "HSE06": 20.0}, {"member": "shear on (1 0 -1 0) along [-1 2 -1 0]", "r2SCAN": 20.7, "PBEsol": 19.2, "RPBE": 18.6, "HSE06": 21.0}, {"member": "shear on (1 0 -1 0) along [0 0 0 1]", "note": "In r²SCAN the path becomes unstable at about 32.5% strain and 27.1 GPa, which is 96% of its highest stress, by a long elastic wave that runs along about (-0.9, 0, 0.4) in x, y and z and moves the atoms along (0.3, 0, 0.9). Beyond that the crystal would leave this path. It may fail there, or turn into a less symmetric form that carries more, which wasn't followed.", "r2SCAN": 28.3, "PBEsol": 25.7, "RPBE": 22.8, "HSE06": 29.6}, {"member": "shear on (1 0 -1 1) along [-1 2 -1 0]", "r2SCAN": 24.1, "PBEsol": 22.3, "RPBE": 21.3, "HSE06": 24.4}, {"member": "shear on (1 1 -2 0) along [0 0 0 1]", "note": "In r²SCAN the path becomes unstable at about 31.7% strain and 27.2 GPa, which is 95% of its highest stress, by a long elastic wave that runs along about (-0.9, 0, 0.5) in x, y and z and moves the atoms along (-0.4, 0, -0.9). Beyond that the crystal would leave this path. It may fail there, or turn into a less symmetric form that carries more, which wasn't followed.", "r2SCAN": 28.8, "PBEsol": 26.1, "RPBE": 25.3, "HSE06": 29.6}, {"member": "shear on (1 1 -2 2) along [-1 -1 2 3]", "r2SCAN": 21.2, "PBEsol": 19.6, "RPBE": 18.8, "HSE06": 21.6}, {"member": "shear on (1 1 -2 2) along [1 1 -2 -3]", "r2SCAN": 22.3, "PBEsol": 20.9, "RPBE": 20.1, "HSE06": 22.4}, {"member": "uniaxial strain normal to (0 0 0 1)", "r2SCAN": 33.4, "PBEsol": 32.3, "RPBE": 25.4, "HSE06": 33.6}, {"member": "uniaxial strain normal to (1 0 -1 0)", "r2SCAN": 37.3, "PBEsol": 35.9, "RPBE": 29.0, "HSE06": 37.8}, {"member": "uniaxial strain normal to (1 1 -2 0)", "r2SCAN": 41.0, "PBEsol": 39.2, "RPBE": 32.5, "HSE06": 42.1}, {"member": "biaxial tension in (0 0 0 1)", "r2SCAN": 32.8, "PBEsol": 30.9, "RPBE": 27.4, "HSE06": 33.2}, {"member": "biaxial tension in (1 0 -1 0)", "note": "In r²SCAN the path becomes unstable at very roughly 12.9% strain and 32.3 GPa, which is 96% of its highest stress, by a long elastic wave that runs along about (0, -1, 0) in x, y and z and moves the atoms along (0, -1, 0). The tests place it only between 31.5 and 33.2 GPa. Beyond that the crystal would leave this path. It may fail there, or turn into a less symmetric form that carries more, which wasn't followed.", "r2SCAN": 33.6, "PBEsol": 32.1, "RPBE": 26.6, "HSE06": 34.2}, {"member": "biaxial tension in (1 1 -2 0)", "note": "In r²SCAN the path becomes unstable at very roughly 12.9% strain and 33.7 GPa, which is 97% of its highest stress, by a long elastic wave that runs along about (1, 0, 0) in x, y and z and moves the atoms along (1, 0, 0). The tests place it only between 33.0 and 34.5 GPa. Beyond that the crystal would leave this path. It may fail there, or turn into a less symmetric form that carries more, which wasn't followed.", "r2SCAN": 34.7, "PBEsol": 33.4, "RPBE": 27.1, "HSE06": 35.6}, {"member": "hydrostatic tension", "r2SCAN": 31.0, "PBEsol": 29.5, "RPBE": 24.3, "HSE06": 32.0}], "agreement": {"margin": 0.2, "all methods": {"on_each_member's_sign": {"agree": 23, "disagree": 0}, "on_each_pair's_order": {"agree": 222, "disagree": 21, "too_close_to_tell": 10}}, "PBEsol against r2SCAN": {"on_each_member's_sign": {"agree": 23, "disagree": 0}, "on_each_pair's_order": {"agree": 244, "disagree": 1, "too_close_to_tell": 8}, "mean_difference": -2.64, "mean_absolute_difference_as_percent_of_the_mean_size": 7.1, "mean_absolute_difference_in_changes_between_members_as_percent_of_their_mean_size": 12.5}, "RPBE against r2SCAN": {"on_each_member's_sign": {"agree": 23, "disagree": 0}, "on_each_pair's_order": {"agree": 226, "disagree": 16, "too_close_to_tell": 11}, "mean_difference": -6.67, "mean_absolute_difference_as_percent_of_the_mean_size": 18.0, "mean_absolute_difference_in_changes_between_members_as_percent_of_their_mean_size": 27.4}, "HSE06 against r2SCAN": {"on_each_member's_sign": {"agree": 23, "disagree": 0}, "on_each_pair's_order": {"agree": 242, "disagree": 1, "too_close_to_tell": 10}, "mean_difference": 1.3, "mean_absolute_difference_as_percent_of_the_mean_size": 3.6, "mean_absolute_difference_in_changes_between_members_as_percent_of_their_mean_size": 10.1}}}, {"quantity": "the strain at the peak, in per cent", "methods_and_checks": [{"for": ["tension along [0 0 0 1]", "tension along [1 0 -1 0]", "tension along [1 0 -1 1]", "tension along [2 -1 -1 0]", "tension along [2 -1 -1 3]"], "about": "The ideal strength is the first peak of the true stress against the engineering strain, along a path that keeps the cell's periodicity and the symmetry that the load leaves. It is an upper bound for a crystal with no defects, and real ones usually fail far below it. Each functional followed its own path in VASP 6.6.1 (a patched build), but any value of HSE06's is an estimate from a single point. On the cases calculated so far, the main method missed its check against published measurements, most of them taken from abstracts or at second hand: the limit in tension should be at least the strength of the best whiskers, nanowires and sheets, and was 2.4 times that at the median of 31 axes. But it was over 10% below in 5, mostly fcc metals along [1 1 0], whose measurements are themselves doubtful. Over all, the order was right in 84% of the pairs whose measurements differ by over 30%."}, {"for": ["compression along [0 0 0 1]", "compression along [1 0 -1 0]", "compression along [2 -1 -1 0]", "uniaxial strain normal to (0 0 0 1)", "uniaxial strain normal to (1 0 -1 0)", "uniaxial strain normal to (1 1 -2 0)", "biaxial tension in (0 0 0 1)", "biaxial tension in (1 0 -1 0)", "biaxial tension in (1 1 -2 0)", "hydrostatic tension"], "about": "The ideal strength is the first peak of the true stress against the engineering strain, along a path that keeps the cell's periodicity and the symmetry that the load leaves. It is an upper bound for a crystal with no defects, and real ones usually fail far below it. Each functional followed its own path in VASP 6.6.1 (a patched build), but any value of HSE06's is an estimate from a single point. Values of this sort haven't been checked against measurements."}, {"for": ["shear on (0 0 0 1) along [1 -1 0 0]", "shear on (0 0 0 1) along [2 -1 -1 0]", "shear on (1 0 -1 0) along [-1 2 -1 0]", "shear on (1 0 -1 0) along [0 0 0 1]", "shear on (1 0 -1 1) along [-1 2 -1 0]", "shear on (1 1 -2 0) along [0 0 0 1]", "shear on (1 1 -2 2) along [-1 -1 2 3]", "shear on (1 1 -2 2) along [1 1 -2 -3]"], "about": "The ideal strength is the first peak of the true stress against the engineering strain, along a path that keeps the cell's periodicity and the symmetry that the load leaves. It is an upper bound for a crystal with no defects, and real ones usually fail far below it. Each functional followed its own path in VASP 6.6.1 (a patched build), but any value of HSE06's is an estimate from a single point. On the cases calculated so far, the main method missed its check against published measurements, most of them taken from abstracts or at second hand: a crystal's lowest limit in shear differed from the stress at an indenter's first pop-in by 38% (1.9 GPa) at the median of 22 crystals, and was the higher in 12, and the order was right in 83% of the pairs whose measurements differ by over 30%."}], "members": [{"member": "tension along [0 0 0 1]", "r2SCAN": 13.4, "PBEsol": 13.9, "RPBE": 12.5}, {"member": "tension along [1 0 -1 0]", "r2SCAN": 17.5, "PBEsol": 18.8, "RPBE": 16.5}, {"member": "tension along [1 0 -1 1]", "r2SCAN": 17.5, "PBEsol": 18.8, "RPBE": 16.4}, {"member": "tension along [2 -1 -1 0]", "r2SCAN": 25.0, "PBEsol": 25.0, "RPBE": 27.5}, {"member": "tension along [2 -1 -1 3]", "r2SCAN": 20.0, "PBEsol": 20.0, "RPBE": 17.5}, {"member": "compression along [0 0 0 1]", "r2SCAN": 12.0, "PBEsol": 12.0, "RPBE": 13.3}, {"member": "compression along [1 0 -1 0]", "r2SCAN": 16.0, "PBEsol": 16.0, "RPBE": 17.1}, {"member": "compression along [2 -1 -1 0]", "note": "In r²SCAN the path becomes unstable at about 15.4% strain and 65.8 GPa, which is 41% of its highest stress, by a long elastic wave that runs along about (0, 0, 1) in x, y and z and moves the atoms along (1, 0, 0). Beyond that the crystal would leave this path. It may fail there, or turn into a less symmetric form that carries more, which wasn't followed.", "r2SCAN": 27.4, "PBEsol": 26.0, "RPBE": 26.0}, {"member": "shear on (0 0 0 1) along [1 -1 0 0]", "r2SCAN": 33.3, "PBEsol": 33.1, "RPBE": 33.0}, {"member": "shear on (0 0 0 1) along [2 -1 -1 0]", "r2SCAN": 31.5, "PBEsol": 31.5, "RPBE": 31.5}, {"member": "shear on (1 0 -1 0) along [-1 2 -1 0]", "r2SCAN": 28.0, "PBEsol": 28.0, "RPBE": 28.0}, {"member": "shear on (1 0 -1 0) along [0 0 0 1]", "note": "In r²SCAN the path becomes unstable at about 32.5% strain and 27.1 GPa, which is 96% of its highest stress, by a long elastic wave that runs along about (-0.9, 0, 0.4) in x, y and z and moves the atoms along (0.3, 0, 0.9). Beyond that the crystal would leave this path. It may fail there, or turn into a less symmetric form that carries more, which wasn't followed.", "r2SCAN": 36.8, "PBEsol": 35.0, "RPBE": 32.4}, {"member": "shear on (1 0 -1 1) along [-1 2 -1 0]", "r2SCAN": 31.5, "PBEsol": 31.5, "RPBE": 31.5}, {"member": "shear on (1 1 -2 0) along [0 0 0 1]", "note": "In r²SCAN the path becomes unstable at about 31.7% strain and 27.2 GPa, which is 95% of its highest stress, by a long elastic wave that runs along about (-0.9, 0, 0.5) in x, y and z and moves the atoms along (-0.4, 0, -0.9). Beyond that the crystal would leave this path. It may fail there, or turn into a less symmetric form that carries more, which wasn't followed.", "r2SCAN": 36.8, "PBEsol": 35.0, "RPBE": 38.5}, {"member": "shear on (1 1 -2 2) along [-1 -1 2 3]", "r2SCAN": 28.0, "PBEsol": 26.2, "RPBE": 28.0}, {"member": "shear on (1 1 -2 2) along [1 1 -2 -3]", "r2SCAN": 23.2, "PBEsol": 23.2, "RPBE": 24.5}, {"member": "uniaxial strain normal to (0 0 0 1)", "r2SCAN": 13.0, "PBEsol": 13.3, "RPBE": 12.0}, {"member": "uniaxial strain normal to (1 0 -1 0)", "r2SCAN": 16.2, "PBEsol": 16.4, "RPBE": 15.0}, {"member": "uniaxial strain normal to (1 1 -2 0)", "r2SCAN": 24.0, "PBEsol": 24.0, "RPBE": 24.0}, {"member": "biaxial tension in (0 0 0 1)", "r2SCAN": 14.0, "PBEsol": 14.0, "RPBE": 16.0}, {"member": "biaxial tension in (1 0 -1 0)", "note": "In r²SCAN the path becomes unstable at very roughly 12.9% strain and 32.3 GPa, which is 96% of its highest stress, by a long elastic wave that runs along about (0, -1, 0) in x, y and z and moves the atoms along (0, -1, 0). The tests place it only between 31.5 and 33.2 GPa. Beyond that the crystal would leave this path. It may fail there, or turn into a less symmetric form that carries more, which wasn't followed.", "r2SCAN": 16.0, "PBEsol": 16.0, "RPBE": 14.9}, {"member": "biaxial tension in (1 1 -2 0)", "note": "In r²SCAN the path becomes unstable at very roughly 12.9% strain and 33.7 GPa, which is 97% of its highest stress, by a long elastic wave that runs along about (1, 0, 0) in x, y and z and moves the atoms along (1, 0, 0). The tests place it only between 33.0 and 34.5 GPa. Beyond that the crystal would leave this path. It may fail there, or turn into a less symmetric form that carries more, which wasn't followed.", "r2SCAN": 16.0, "PBEsol": 16.0, "RPBE": 14.0}, {"member": "hydrostatic tension", "r2SCAN": 12.5, "PBEsol": 12.5, "RPBE": 11.5}], "agreement": {"margin": 2.0, "all methods": {"on_each_member's_sign": {"agree": 23, "disagree": 0}, "on_each_pair's_order": {"agree": 194, "disagree": 0, "too_close_to_tell": 59}}, "PBEsol against r2SCAN": {"on_each_member's_sign": {"agree": 23, "disagree": 0}, "on_each_pair's_order": {"agree": 208, "disagree": 0, "too_close_to_tell": 45}, "mean_difference": -0.148, "mean_absolute_difference_as_percent_of_the_mean_size": 2.1, "mean_absolute_difference_in_changes_between_members_as_percent_of_their_mean_size": 8.6}, "RPBE against r2SCAN": {"on_each_member's_sign": {"agree": 23, "disagree": 0}, "on_each_pair's_order": {"agree": 195, "disagree": 0, "too_close_to_tell": 58}, "mean_difference": -0.348, "mean_absolute_difference_as_percent_of_the_mean_size": 5.5, "mean_absolute_difference_in_changes_between_members_as_percent_of_their_mean_size": 18.7}}}]}